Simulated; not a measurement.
{"formula": "La3Mn2Ga9", "space_group": "Immm", "property": "Bader charges", "method": {"name": "r²SCAN, with Bader's analysis of the density", "program": "our DFT code", "known_error": "In our tests on over 100 crystals, our DFT code's and VASP's mean charges of an element differed by 0.01 e in the median, and by about 0.3 e at most, in perchlorates, where our DFT code's match a calculation with all the electrons."}, "notes": ["A Bader charge is not an oxidation state: in a salt it's usually smaller, and in an alloy it also counts how the atoms share the space.", "Our own script averages the atoms' charges, and gives any maximum of the density on a bond between two like atoms of a non-metal or metalloid to those atoms.", "Electrons between the atoms, as in an electride, count as an atom's unless the density has a maximum there.", "The remaining notes are on the crystal's structure and ground state.", "r²SCAN can give a metal moments that are too large, or that the real one lacks, and can choose the wrong order."], "structure": {"cell": {"a": 4.342, "b": 9.705, "c": 13.231}, "sites": [["La", "2a", 0, 0, 0], ["La", "4i", 0, 0, 0.3033], ["Mn", "4h", 0, 0.1935, 0.5], ["Ga", "2d", 0.5, 0, 0.5], ["Ga", "8l", 0, 0.2785, 0.1351], ["Ga", "8l", 0, 0.3624, 0.3409]], "relaxed_in": "r²SCAN", "starting_structure": "a guess, made by putting other elements into a known structure and scaling its cell"}, "values": {"mean_charges_e": {"La": 1.34, "Mn": 0.3, "Ga": -0.52}, "mean_basin_volumes_Å3": {"La": 22.3, "Mn": 15.7, "Ga": 20.1}}, "ground_state": {"method": "r²SCAN", "program": "our DFT code", "energy_above_hull_meV_per_atom": 52, "magnetic_order": "antiferromagnetic"}, "run_times": {"this_property": ["Our DFT code, r²SCAN single point with Bader charges (28 atoms, 162 k-points, spin-polarised): 2.2 min on 16 vCPUs (Intel Xeon)."]}}